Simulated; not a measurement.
{"property": "how strain changes a point defect's energies", "host": "zinc-blende GaP", "formula": "GaP", "defect": "O on a site of P paired with Zn on a site of Ga", "symbol": "O_P–Zn_Ga", "method": "Plane-wave PAW DFT, in a supercell of 256 sites with one k-point away from Γ, Gaussian smearing of 0.01 eV and no symmetry, at 0 K and without vibrations, dispersion or spin–orbit coupling. Each charge starts from its own lowest site, structure and spin, which a search of many sites, rebonded shapes and random moves had found in r²SCAN and HSE06, without strain and with an older build. HSE06 relaxed the atoms to 0.005 eV/Å without strain, and to 0.01 at each strain of the series. DD-r²SCAN and r²SCAN each moved the atoms again, without strain. Each method has its own lattice and elastic constants, and its cutoff's middle is 510 eV in HSE06, 570 eV in DD-r²SCAN and 570 eV in r²SCAN. DD-r²SCAN is a dielectric-dependent global hybrid on r²SCAN, whose 10.7% of exact exchange is the inverse of r²SCAN's optical permittivity. G₀W₀ gives only the slope of the host's gap, on r²SCAN's orbitals and lattice and among 6×6×6 k-points. Each relaxed cell was searched for lower electronic states. A strained one starts from the unstrained structure and magnetic order, so another form may come lower under strain. Dipoles come from the stress less the perfect supercell's, averaged over the defect's own symmetry. Charged formation energies have Kumagai and Oba's correction, with r²SCAN's static permittivity and its slope in the strain. Their dipoles take the band edge's own slope, in place of the program's estimated offset.", "known_error": "Against measurements, and as a share of their mean size, HSE06 missed the volumes of 12 dopants in Si, Ge, GaAs and diamond by 20% on average, the pressure shifts of 16 levels in Si, Ge, GaAs and InP by 19%, and the traceless dipoles of 6 defects in Si and diamond by 26%, with every clear sign right. Most of those levels' shifts are largely the band's own. No other host was checked, and so no oxide or nitride.", "definitions": "Strain and stress are positive in tension. The conventional cell's a lies along x and its b in the plane of x and y, and tensors are listed as xx, yy, zz, yz, xz and xy. The elastic dipole is minus the formation energy's slope in the strain, with the atoms' chemical potentials fixed. The relaxation volume is that energy's slope in the pressure, where 1 Å³ is 6.24 meV/GPa. It's the crystal's change of volume at a fixed number of sites. An atom's listed neighbours are only its nearest, and may leave out bonds that are over about a tenth longer. A charged defect's values depend on where its electrons go, and have the Fermi level tied to the valence band's top unless they name the conduction band. Where a strain splits either edge, dipoles and slopes take its mean, while the series takes the highest valence state and the lowest conduction one. Under biaxial strain the crystal is a film on the named plane with a free face, and under uniaxial stress a bar along the named direction with free sides, both by linear elasticity. Slopes are for the printed orientation under each equivalent plane or direction. The series takes at each sign the one that lowers the energy most, as if the defect could turn. Each charge is oriented and turned by itself, so the difference of two charges' printed slopes needn't be a level's.", "notes": ["At the charge -2: In the search this pair lay above its separated parts at every Fermi level, so it isn't bound, and would last only while they can't move."], "host_crystal": {"space_group": "F-43m", "a_b_c_Å": {"HSE06": [5.465, 5.465, 5.465], "DD-r²SCAN": [5.444, 5.444, 5.444], "r²SCAN": [5.452, 5.452, 5.452]}, "volume_per_atom_Å3": {"HSE06": 20.4, "DD-r²SCAN": 20.17, "r²SCAN": 20.26}, "bulk_modulus_GPa": {"HSE06": 88, "DD-r²SCAN": 91, "r²SCAN": 88}, "elastic_constants_in_HSE06_GPa": {"C11": 142, "C12": 61, "C44": 72}, "band_gap_eV": {"HSE06": 2.27, "DD-r²SCAN": 2.35, "r²SCAN": 1.85}, "gap_under_pressure_meV_per_GPa": {"HSE06": -19.7, "DD-r²SCAN": -18.0, "r²SCAN": -19.1, "G₀W₀": -13.3}, "dipole_to_add_per_unit_charge_for_the_conduction_band_in_HSE06_eV": [-1.7, -1.7, -1.7, 0.0, 0.0, 0.0]}, "states": [{"charge": 0, "net_spin_μB": 0, "structure_in_HSE06": {"point_group_within_0.04_Å": "3m", "in_words": "One Zn has 3 P at 2.31 Å, and lies 0.38 Å from a site of Ga, which in the perfect crystal has 4 neighbours at a mean 2.37 Å. One O has 3 Ga at 2.01 Å, and lies 0.46 Å from a site of P, which in the perfect crystal has 4 neighbours at a mean 2.37 Å.", "nearest_atoms_Å": ["Zn -0.93 0.93 -0.93", "O 0.93 -0.93 0.93", "Ga 1.93 -1.93 -0.49", "Ga -0.49 -1.93 1.93", "Ga 1.93 0.49 1.93", "P -2.10 2.10 0.68", "P -2.10 -0.68 -2.10", "P 0.68 2.10 -2.10"]}, "Bader_charges_and_volumes_in_HSE06": "Zn +0.69 e and 16.7 Å³; O -1.31 e and 16.9 Å³; the perfect host's Ga +0.97 e and 14.6 Å³; the perfect host's P -0.97 e and 26.2 Å³", "elastic_dipole_eV": {"HSE06": [-6.6, -6.6, -6.6, -2.7, 2.7, -2.7], "DD-r²SCAN": [-7.1, -7.1, -7.1, -2.6, 2.6, -2.6], "r²SCAN": [-6.9, -6.9, -6.9, -2.5, 2.5, -2.5]}, "relaxation_volume_Å3": {"HSE06": -12.0, "DD-r²SCAN": -12.5, "r²SCAN": -12.6}, "slopes_of_the_formation_energy": {"meV_per_%_of_biaxial_strain": {"(0 0 1), (0 1 0), (1 0 0)": {"HSE06": 75, "DD-r²SCAN": 81, "r²SCAN": 80}}, "meV_per_%_of_strain_under_uniaxial_stress": {"[1 1 0], [1 0 -1], [0 1 1]": {"HSE06": 64, "DD-r²SCAN": 66, "r²SCAN": 64}, "[1 -1 0], [0 1 -1], [1 0 1]": {"HSE06": 9, "DD-r²SCAN": 14, "r²SCAN": 14}}}}, {"charge": -2, "net_spin_μB": 0, "structure_in_HSE06": {"point_group_within_0.04_Å": "1", "in_words": "One O has 2 Ga at 1.86 to 1.94 Å and 1 Zn at 2.04 Å, and lies 0.81 Å from a site of P, which in the perfect crystal has 4 neighbours at a mean 2.37 Å. One Zn has 1 O at 2.04 Å and 3 P at 2.35 to 2.44 Å, and lies 0.24 Å from a site of Ga, which in the perfect crystal has 4 neighbours at a mean 2.37 Å. The host's other largest moves are Ga by 0.96 Å and Ga by 0.37 Å.", "nearest_atoms_Å": ["O -0.80 -0.39 -0.50", "Zn 0.80 0.39 0.50", "Ga -1.69 0.42 -1.93", "Ga -1.06 -2.26 -0.09", "P -0.40 1.76 2.00", "P 2.33 1.70 -0.77", "P 2.29 -1.00 1.86", "Ga 0.81 -2.56 -1.89"]}, "Bader_charges_and_volumes_in_HSE06": "O -1.32 e and 14.8 Å³; Zn +0.86 e and 13.9 Å³", "elastic_dipole_eV": {"HSE06": [-9.3, -3.1, -10.4, 4.9, -0.2, -6.5], "DD-r²SCAN": [-9.9, -3.3, -10.9, 5.1, -0.2, -6.7], "r²SCAN": [-10.0, -3.4, -11.0, 4.6, 0.1, -6.2]}, "relaxation_volume_Å3": {"HSE06": -13.9, "DD-r²SCAN": -14.1, "r²SCAN": -14.9}, "relaxation_volume_with_the_Fermi_level_at_the_conduction_band_Å3": {"HSE06": -7.6, "DD-r²SCAN": -8.4, "r²SCAN": -8.7}, "slopes_of_the_formation_energy": {"meV_per_%_of_biaxial_strain": {"(0 0 1)": {"HSE06": 35, "DD-r²SCAN": 38, "r²SCAN": 40}, "(0 1 0)": {"HSE06": 171, "DD-r²SCAN": 180, "r²SCAN": 182}, "(1 0 0)": {"HSE06": 55, "DD-r²SCAN": 58, "r²SCAN": 59}}, "meV_per_%_of_strain_under_uniaxial_stress": {"[1 1 0]": {"HSE06": 83, "DD-r²SCAN": 87, "r²SCAN": 83}, "[1 -1 0]": {"HSE06": -49, "DD-r²SCAN": -50, "r²SCAN": -43}, "[1 0 -1]": {"HSE06": 81, "DD-r²SCAN": 86, "r²SCAN": 90}, "[0 1 1]": {"HSE06": -24, "DD-r²SCAN": -24, "r²SCAN": -18}, "[0 1 -1]": {"HSE06": 77, "DD-r²SCAN": 80, "r²SCAN": 76}, "[1 0 1]": {"HSE06": 86, "DD-r²SCAN": 90, "r²SCAN": 88}}}}], "levels": [{"transition": "(0/-2)", "above_the_valence_band_eV": {"HSE06": 1.97, "DD-r²SCAN": 1.96, "r²SCAN": 1.64}, "growth_of_its_distance_from_the_valence_band_meV_per_GPa": {"HSE06": -6, "DD-r²SCAN": -5, "r²SCAN": -7}, "growth_of_its_distance_from_the_conduction_band_meV_per_GPa": {"HSE06": -14, "DD-r²SCAN": -13, "r²SCAN": -12}}], "agreement_of_the_methods": "Each of the defect's volumes and slopes has 3 methods. Of the 17 that aren't close to zero, they agree on every sign, and their range is a median 7% of the largest size. They agree on the order of the charges' volumes.", "series_in_HSE06": {"hydrostatic_pressure": {"volume_change_%": [-1.5, 0.0, 1.5], "pressure_GPa": [1.36, 0.0, -1.27], "band_gap_eV": [2.246, 2.271, 2.295], "charge_0": {"change_in_formation_energy_meV": [-104, 0, 94], "mean_distance_from_Zn_to_its_3_nearest_P_Å": [2.298, 2.307, 2.315], "mean_distance_from_O_to_its_3_nearest_Ga_Å": [2.0, 2.007, 2.014]}, "charge_-2": {"change_in_formation_energy_meV": [-122, 0, 106], "mean_distance_from_O_to_its_2_nearest_Ga_Å": [1.898, 1.9, 1.904], "mean_distance_from_Zn_to_its_1_nearest_O_Å": [2.024, 2.038, 2.053]}, "(0/-2)_above_the_valence_band_eV": [1.96, 1.969, 1.975]}, "biaxial_strain_on_(0 0 1)_unless_another_is_named": {"strain_%": [-2.0, -1.0, 0.0, 1.0, 2.0], "stress_GPa": [-3.21, -1.55, 0.0, 1.46, 2.82], "volume_change_per_unit_strain": 1.14, "band_gap_eV": [2.047, 2.16, 2.271, 2.114, 1.96], "rise_of_the_valence_top_beyond_its_mean_slope_meV": [82, 39, 0, 71, 138], "what_spin–orbit_coupling_would_add_to_that_rise_meV": [-1, -1, 0, -19, -24], "charge_0": {"change_in_formation_energy_meV": [-180, -82, 0, 69, 125], "mean_distance_from_Zn_to_its_3_nearest_P_Å": [2.294, 2.3, 2.307, 2.313, 2.321], "mean_distance_from_O_to_its_3_nearest_Ga_Å": [1.996, 2.001, 2.007, 2.012, 2.018]}, "charge_-2": {"plane": ["(0 1 0)", "(0 1 0)", null, "(0 0 1)", "(0 0 1)"], "change_in_formation_energy_meV": [-564, -264, 0, -112, -226], "mean_distance_from_O_to_its_2_nearest_Ga_Å": [1.907, 1.904, 1.9, 1.904, 1.908], "mean_distance_from_Zn_to_its_1_nearest_O_Å": [1.998, 2.017, 2.038, 2.047, 2.057]}, "(0/-2)_above_the_valence_band_eV": [1.777, 1.878, 1.969, 1.879, 1.794]}, "uniaxial_stress_along_[1 1 0]_unless_another_is_named": {"strain_%": [-1.0, 0.0, 1.0], "stress_GPa": [-1.5, 0.0, 1.44], "volume_change_per_unit_strain": 0.56, "band_gap_eV": [2.176, 2.271, 2.184], "rise_of_the_valence_top_beyond_its_mean_slope_meV": [60, 0, 34], "what_spin–orbit_coupling_would_add_to_that_rise_meV": [-17, 0, -6], "charge_0": {"direction": ["[1 1 0]", null, "[1 -1 0]"], "change_in_formation_energy_meV": [-66, 0, 5], "mean_distance_from_Zn_to_its_3_nearest_P_Å": [2.301, 2.307, 2.307], "mean_distance_from_O_to_its_3_nearest_Ga_Å": [2.001, 2.007, 2.006]}, "charge_-2": {"direction": ["[1 0 1]", null, "[1 -1 0]"], "change_in_formation_energy_meV": [-211, 0, -122], "mean_distance_from_O_to_its_2_nearest_Ga_Å": [1.897, 1.9, 1.899], "mean_distance_from_Zn_to_its_1_nearest_O_Å": [2.026, 2.038, 2.045]}, "(0/-2)_above_the_valence_band_eV": [1.897, 1.969, 1.906]}}, "run_times": ["HSE06 relaxation and search for lower states of the perfect supercell, in the DFT code (256 atoms): 81 s on one H100.", "HSE06 relaxation and search for lower states, in the DFT code, 2 runs (256 atoms): 87 to 94 s each on one H100.", "HSE06 relaxations and searches for lower states under strain of the perfect supercell, in the DFT code, 5 runs (256 atoms): 134 to 281 s each on one H200.", "HSE06 relaxations and searches for lower states under strain of the perfect supercell, in the DFT code (256 atoms): 145 s on one H100.", "HSE06 relaxations and searches for lower states under strain, in the DFT code, 2 runs (256 atoms): 638 to 694 s each on one H100.", "DD-r²SCAN relaxation and search for lower states of the perfect supercell, in the DFT code (256 atoms): 99 s on one H200.", "DD-r²SCAN relaxation and search for lower states, in the DFT code, 2 runs (256 atoms): 108 to 117 s each on one H100.", "r²SCAN relaxation and search for lower states of the perfect supercell, in the DFT code (256 atoms): 223 s on 32 vCPUs (AMD EPYC).", "r²SCAN relaxation and search for lower states, in the DFT code, 2 runs (256 atoms): 309 to 366 s each on 32 vCPUs (AMD EPYC 9755)."]}